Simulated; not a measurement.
{"series": "Interstitials diffusing along the coincidence interface of tetragonal MoSi2(110) with two sheets of graphene", "what_changes": "the moving element", "about": "These values are gathered from the members' own records, and the series may have further members that aren't given here. A pair of members is compared in the methods that have both. The methods disagree on it if two put it in opposite orders, each by more than any stated margin, and it's otherwise too close to tell if one is within that margin. Signs are counted likewise. A percentage is null where the mean size is within the margin. Agreement between methods doesn't show that they're right.", "quantities": [{"quantity": "migration barrier in the easiest direction, in eV", "methods_and_checks": ["r²SCAN+rVV10 forms and saddles in the DFT code, from a learned potential's search, with the other methods as single points on those structures, scaled to their own lattices. They're at 0 K, with one defect in a small periodic cell. Each migration barrier counts from the lowest state in its own cell, so an interface that binds the mover can have a higher one than the crystal and still carry more. A migration barrier leaves out the cost of forming the defect. Antisites weren't sought beside a guest, while one of the host's own defects stands for any small group that was found with that atom less or more. Guests weren't tried inside the liner or cap. This sort missed its lab check, of activation energies along wires' interfaces. Differences between liners or caps were off by 0.39 eV, or 128% of their measured size. Real liners and caps are often amorphous, and ours are crystals."], "members": [{"member": "H as an interstitial", "r²SCAN+rVV10": 0.68, "rev-vdW-DF2": 0.66, "RPBE+D4": 0.64}, {"member": "C as an interstitial", "note": "For C as an interstitial, at the interface: in RPBE+D4, the program warns that its dispersion energy at its lowest form may not compare with other structures'.", "r²SCAN+rVV10": 1.65, "rev-vdW-DF2": 1.41, "RPBE+D4": 1.51}, {"member": "N as an interstitial", "r²SCAN+rVV10": 1.58, "rev-vdW-DF2": 1.28, "RPBE+D4": 1.46}, {"member": "O as an interstitial", "r²SCAN+rVV10": 0.59, "rev-vdW-DF2": 0.43, "RPBE+D4": 0.62}, {"member": "the Si interstitial", "note": "For the Si interstitial, at the interface: in RPBE+D4, the program warns that its dispersion energy at its highest point along [-111] may not compare with other structures'.", "r²SCAN+rVV10": 1.05, "rev-vdW-DF2": 0.89, "RPBE+D4": 1.06}, {"member": "the Mo interstitial", "note": "For the Mo interstitial, at the interface: in RPBE+D4, the program warns that its dispersion energy at its highest point along [-111] may not compare with other structures'.", "r²SCAN+rVV10": 1.12, "rev-vdW-DF2": 1.09, "RPBE+D4": 0.89}], "agreement": {"margin": 0.05, "all methods": {"on_each_member's_sign": {"agree": 6, "disagree": 0}, "on_each_pair's_order": {"agree": 12, "disagree": 1, "too_close_to_tell": 2}}, "rev-vdW-DF2 against r²SCAN+rVV10": {"on_each_member's_sign": {"agree": 6, "disagree": 0}, "on_each_pair's_order": {"agree": 15, "disagree": 0}, "mean_difference": -0.152, "mean_absolute_difference_as_percent_of_the_mean_size": 13.6, "mean_absolute_difference_in_changes_between_members_as_percent_of_their_mean_size": 25.2}, "RPBE+D4 against r²SCAN+rVV10": {"on_each_member's_sign": {"agree": 6, "disagree": 0}, "on_each_pair's_order": {"agree": 12, "disagree": 1, "too_close_to_tell": 2}, "mean_difference": -0.0817, "mean_absolute_difference_as_percent_of_the_mean_size": 8.5, "mean_absolute_difference_in_changes_between_members_as_percent_of_their_mean_size": 22.7}}}, {"quantity": "segregation energy of the lowest state, in eV (negative where it's bound)", "methods_and_checks": ["r²SCAN+rVV10 forms and saddles in the DFT code, from a learned potential's search, with the other methods as single points on those structures, scaled to their own lattices. They're at 0 K, with one defect in a small periodic cell. Each migration barrier counts from the lowest state in its own cell, so an interface that binds the mover can have a higher one than the crystal and still carry more. A migration barrier leaves out the cost of forming the defect. Antisites weren't sought beside a guest, while one of the host's own defects stands for any small group that was found with that atom less or more. Guests weren't tried inside the liner or cap. This sort missed its lab check, of activation energies along wires' interfaces. Differences between liners or caps were off by 0.39 eV, or 128% of their measured size. Real liners and caps are often amorphous, and ours are crystals. The perfect crystal's energy, from which a segregation energy counts, is corrected to a cell of 432 sites, by a method's own change there, or else by that of r²SCAN (or RPBE, for RPBE+D4). In MoSi2 and WSi2 a defect's energy can converge slowly with the cell's size. So a weak binding's sign may differ at a lower coverage. "], "members": [{"member": "H as an interstitial", "r²SCAN+rVV10": -1.23, "rev-vdW-DF2": -1.18, "RPBE+D4": -1.04}, {"member": "C as an interstitial", "note": "For C as an interstitial, at the interface: in RPBE+D4, the program warns that its dispersion energy at its lowest form may not compare with other structures'.", "r²SCAN+rVV10": -3.91, "rev-vdW-DF2": -3.5, "RPBE+D4": -3.61}, {"member": "N as an interstitial", "r²SCAN+rVV10": -4.47, "rev-vdW-DF2": -3.82, "RPBE+D4": -4.09}, {"member": "O as an interstitial", "r²SCAN+rVV10": -4.37, "rev-vdW-DF2": -3.86, "RPBE+D4": -4.35}, {"member": "the Si interstitial", "note": "For the Si interstitial, at the interface: in RPBE+D4, the program warns that its dispersion energy at its highest point along [-111] may not compare with other structures'.", "r²SCAN+rVV10": -4.09, "rev-vdW-DF2": -4.01, "RPBE+D4": -4.01}, {"member": "the Mo interstitial", "note": "For the Mo interstitial, at the interface: in RPBE+D4, the program warns that its dispersion energy at its highest point along [-111] may not compare with other structures'.", "r²SCAN+rVV10": -6.76, "rev-vdW-DF2": -6.25, "RPBE+D4": -6.51}], "agreement": {"margin": 0.05, "all methods": {"on_each_member's_sign": {"agree": 6, "disagree": 0}, "on_each_pair's_order": {"agree": 12, "disagree": 3}}, "rev-vdW-DF2 against r²SCAN+rVV10": {"on_each_member's_sign": {"agree": 6, "disagree": 0}, "on_each_pair's_order": {"agree": 12, "disagree": 2, "too_close_to_tell": 1}, "mean_difference": 0.368, "mean_absolute_difference_as_percent_of_the_mean_size": 8.9, "mean_absolute_difference_in_changes_between_members_as_percent_of_their_mean_size": 14.8}, "RPBE+D4 against r²SCAN+rVV10": {"on_each_member's_sign": {"agree": 6, "disagree": 0}, "on_each_pair's_order": {"agree": 14, "disagree": 1}, "mean_difference": 0.203, "mean_absolute_difference_as_percent_of_the_mean_size": 4.9, "mean_absolute_difference_in_changes_between_members_as_percent_of_their_mean_size": 8.5}}}, {"quantity": "migration barrier in the easiest direction less the perfect crystal's, in eV", "methods_and_checks": ["r²SCAN+rVV10 forms and saddles in the DFT code, from a learned potential's search, with the other methods as single points on those structures, scaled to their own lattices. They're at 0 K, with one defect in a small periodic cell. Each migration barrier counts from the lowest state in its own cell, so an interface that binds the mover can have a higher one than the crystal and still carry more. A migration barrier leaves out the cost of forming the defect. Antisites weren't sought beside a guest, while one of the host's own defects stands for any small group that was found with that atom less or more. Guests weren't tried inside the liner or cap. This sort missed its lab check, of activation energies along wires' interfaces. Differences between liners or caps were off by 0.39 eV, or 128% of their measured size. Real liners and caps are often amorphous, and ours are crystals."], "members": [{"member": "H as an interstitial", "r²SCAN+rVV10": 0.31, "rev-vdW-DF2": 0.31}, {"member": "C as an interstitial", "note": "For C as an interstitial, at the interface: in RPBE+D4, the program warns that its dispersion energy at its lowest form may not compare with other structures'.", "r²SCAN+rVV10": 1.13, "rev-vdW-DF2": 1.03, "RPBE+D4": 1.0}, {"member": "N as an interstitial", "r²SCAN+rVV10": 0.55, "rev-vdW-DF2": 0.25, "RPBE+D4": 0.25}, {"member": "O as an interstitial", "r²SCAN+rVV10": -0.27, "rev-vdW-DF2": -0.42, "RPBE+D4": -0.2}, {"member": "the Si interstitial", "note": "For the Si interstitial, at the interface: in RPBE+D4, the program warns that its dispersion energy at its highest point along [-111] may not compare with other structures'.", "r²SCAN+rVV10": 0.62, "rev-vdW-DF2": 0.51, "RPBE+D4": 0.6}, {"member": "the Mo interstitial", "note": "For the Mo interstitial, at the interface: in RPBE+D4, the program warns that its dispersion energy at its highest point along [-111] may not compare with other structures'."}]}, {"quantity": "activation energy of that mover's dilute flux in the easiest direction less the perfect crystal's, in eV (with the segregation energy counted)", "methods_and_checks": ["r²SCAN+rVV10 forms and saddles in the DFT code, from a learned potential's search, with the other methods as single points on those structures, scaled to their own lattices. They're at 0 K, with one defect in a small periodic cell. Each migration barrier counts from the lowest state in its own cell, so an interface that binds the mover can have a higher one than the crystal and still carry more. A migration barrier leaves out the cost of forming the defect. Antisites weren't sought beside a guest, while one of the host's own defects stands for any small group that was found with that atom less or more. Guests weren't tried inside the liner or cap. This sort missed its lab check, of activation energies along wires' interfaces. Differences between liners or caps were off by 0.39 eV, or 128% of their measured size. Real liners and caps are often amorphous, and ours are crystals. The perfect crystal's energy, from which a segregation energy counts, is corrected to a cell of 432 sites, by a method's own change there, or else by that of r²SCAN (or RPBE, for RPBE+D4). In MoSi2 and WSi2 a defect's energy can converge slowly with the cell's size. So a weak binding's sign may differ at a lower coverage. "], "members": [{"member": "H as an interstitial", "r²SCAN+rVV10": -0.93, "rev-vdW-DF2": -0.88, "RPBE+D4": -0.87}, {"member": "C as an interstitial", "note": "For C as an interstitial, at the interface: in RPBE+D4, the program warns that its dispersion energy at its lowest form may not compare with other structures'.", "r²SCAN+rVV10": -2.78, "rev-vdW-DF2": -2.46, "RPBE+D4": -2.61}, {"member": "N as an interstitial", "r²SCAN+rVV10": -3.92, "rev-vdW-DF2": -3.57, "RPBE+D4": -3.85}, {"member": "O as an interstitial", "r²SCAN+rVV10": -4.65, "rev-vdW-DF2": -4.28, "RPBE+D4": -4.54}, {"member": "the Si interstitial", "note": "For the Si interstitial, at the interface: in RPBE+D4, the program warns that its dispersion energy at its highest point along [-111] may not compare with other structures'.", "r²SCAN+rVV10": -3.47, "rev-vdW-DF2": -3.5, "RPBE+D4": -3.41}, {"member": "the Mo interstitial", "note": "For the Mo interstitial, at the interface: in RPBE+D4, the program warns that its dispersion energy at its highest point along [-111] may not compare with other structures'.", "r²SCAN+rVV10": -7.03, "rev-vdW-DF2": -6.42, "RPBE+D4": -6.96}], "agreement": {"margin": 0.05, "all methods": {"on_each_member's_sign": {"agree": 6, "disagree": 0}, "on_each_pair's_order": {"agree": 15, "disagree": 0}}, "rev-vdW-DF2 against r²SCAN+rVV10": {"on_each_member's_sign": {"agree": 6, "disagree": 0}, "on_each_pair's_order": {"agree": 15, "disagree": 0}, "mean_difference": 0.278, "mean_absolute_difference_as_percent_of_the_mean_size": 7.6, "mean_absolute_difference_in_changes_between_members_as_percent_of_their_mean_size": 11.5}, "RPBE+D4 against r²SCAN+rVV10": {"on_each_member's_sign": {"agree": 6, "disagree": 0}, "on_each_pair's_order": {"agree": 15, "disagree": 0}, "mean_difference": 0.09, "mean_absolute_difference_as_percent_of_the_mean_size": 2.4, "mean_absolute_difference_in_changes_between_members_as_percent_of_their_mean_size": 1.9}}}]}